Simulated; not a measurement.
{"material": "Ama2 Sr₂SnS₄(010) on I4/mmm Ba₂HfS₄(001)", "family": "junctions of semiconductors and insulators", "design": {"substrate": "Ba2HfS4", "film": "Sr2SnS4", "fit": 1}, "method": "One abrupt interface between two stoichiometric slabs in vacuum, at 0 K, with the film strained to the substrate. Indices are on the axes of each space group's standard setting. Each crystal was relaxed beforehand in r²SCAN+rVV10 in VASP. The learned potential PET-MAD ranked its faces and endings, and with D3 chose the arrangement, and but for magnetic metals and some other magnets set the film's thinning and inner displacements and each slab's far face, which DFT holds as they are. r²SCAN+rVV10 in our DFT code (PAW, 480 eV, dipole correction) relaxed up to 6 Å on each side of the interface, and the same atoms of each slab alone, for up to three pairs of endings. The values are those of the pair with the highest work of separation less the cost of its two cuts, which is the potential's less what the bare slabs gain in DFT. Band edges are those of the unstrained bulk crystals in HSE06, plus any spin–orbit shift from r²SCAN in VASP, lined up by the atoms' potentials in each slab's middle, and followed to the interface along any field there.", "check_against_measurements": {"summary": "The valence offsets were compared with published measurements on 103 pairs, whatever face was measured, and the conduction offsets on 40, many of them derived from measured gaps. They were 0.91 and 0.93 eV off (root mean square). Half of the valence offsets were within 0.38 eV, but 19 missed by over 1 eV, and the worst by 3.9 eV. Sorted afterwards, those with a face that is said to be made neutral by a partly filled plane, or with a warning of a field, did no better than predicting no change, and those with a gap of over 6 eV were about 1.2 eV off. The work and the dipole are unchecked. About a fifth of the library was added after this comparison: most of its magnets, ordered alloys and semimetals, every crystal of over 24 atoms, and those with Pr, Nd or a noble gas.", "properties": {"valence offset": {"bar": "missed, with a mean error in a change of 0.92 eV, against a bar of 0.35 and 1.76 for predicting no change", "least_change_taken_as_resolved": "0.95 eV"}, "conduction offset": {"bar": "missed, with a mean error in a change of 0.70 eV, against a bar of 0.35 and 1.42 for predicting no change", "least_change_taken_as_resolved": "0.95 eV"}}}, "known_limit": "Our DFT code often warns that a k-mesh, which is shifted off Γ, lacks the crystal's symmetry. For 107 bulk crystals with that warning, the HSE06 gaps were within 0.1 eV of VASP's. Its effect on the slabs is untested.", "warnings": ["Nothing tests how far the two crystals would react in time, or whether this interface could be grown. Other faces, endings or oxygen contents can give very different values."], "caution": "Some of these results are doubtful; see the notes after them.", "substrate": {"formula": "Ba2HfS4", "space_group": "I4/mmm", "lattice_lengths_A": [4.922, 4.922, 15.737], "face": "(001)", "cells_in_the_ending": 1, "outer_planes_before_relaxing": "S, Ba at 0.3 Å, HfS₂ at 2.6 Å", "on_the_relaxed_bare_face": "each element's outermost atom lies at a depth of 0.0 Å for S, 0.4 Å for Ba and 2.5 Å for Hf", "hse06_gap_eV": 1.62, "r2scan_rvv10_gap_without_spin_orbit_coupling_eV": 1.15, "spin_orbit_coupling_included": true, "bare_ionisation_energy_eV": 4.9, "bare_electron_affinity_eV": 3.28}, "film": {"formula": "Sr2SnS4", "space_group": "Ama2", "lattice_lengths_A": [9.994, 10.327, 7.275], "face": "(010)", "cells_in_the_ending": 1, "outer_planes_before_relaxing": "Sr, S₂ at 0.7 Å, Sr at 2.0 Å, SnS₂ at 2.3 Å (the cut goes through a plane of Sr₂, and leaves it partly filled, with Sr)", "on_the_relaxed_bare_face": "each element's outermost atom lies at a depth of 0.0 Å for Sr, 0.1 Å for S and 1.7 Å for Sn", "note": "The lattice lengths are the unstrained crystal's, and the bare levels the strained film's.", "hse06_gap_eV": 3.59, "r2scan_rvv10_gap_without_spin_orbit_coupling_eV": 3.03, "spin_orbit_coupling_included": true, "bare_ionisation_energy_eV": 5.41, "bare_electron_affinity_eV": 1.82}, "fit": "2 cells of Sr₂SnS₄(010) on 6 of Ba₂HfS₄(001), with [100] along [010], in 145.4 Å² and 238 atoms; the film is strained by +1.5% and −1.5% in the plane and +0.3% along its normal", "values": {"valence_offset_eV": -0.55, "conduction_offset_eV": 1.41, "work_of_separation_J_per_m2": 0.45, "shortest_distance_across_A": 2.77, "interface_dipole_eV": -0.04, "alignment": "straddling (type I), with the lower conduction edge in Ba₂HfS₄ and the higher valence edge in Ba₂HfS₄"}, "standard_errors": {}, "definitions": {"valence_offset_eV": "The film's valence edge less the substrate's.", "conduction_offset_eV": "The film's conduction edge less the substrate's.", "work_of_separation_J_per_m2": "The energy to part the interface into two relaxed slabs, with the film still strained.", "shortest_distance_across_A": "The shortest distance between an atom of the substrate and one of the film.", "interface_dipole_eV": "How far joining raises the film's levels against the substrate's, from where a common vacuum level puts them."}, "search": ["the learned potential PET-MAD, with D3's dispersion, relaxed 32 placings, and has a work of separation of 0.46 J/m² for this one", "Ba₂HfS₄ ends, before relaxing and in one cell of its face, in S, Ba at 0.3 Å, HfS₂ at 2.6 Å", "Sr₂SnS₄ ends, before relaxing and in one cell of its face, in Sr, S₂ at 0.7 Å, Sr at 2.0 Å, SnS₂ at 2.3 Å (the cut goes through a plane of Sr₂, and leaves it partly filled, with Sr)"], "other_endings": [], "bonding": "shortest distance across 2.77 Å (Sr–S, the film's atom first); contacts within 1.17 times their covalent radii and 0.7 Å of both atoms' shortest: Sr–S 1.4 per nm² at 2.77–2.89 Å, S–Ba 2.8 per nm² at 3.18–3.49 Å, Sr–Ba 0.7 per nm² at 4.76 Å", "structure": {"cell_A": [[9.844, 0.0, 0.0], [0.0, 14.766, 0.0], [0.0, 0.0, 57.6]], "symbols": "S Ba Hf S S Ba S S Ba Hf S S Ba S S Ba Hf S S Ba S S Ba Hf S S Ba S S Ba Hf S S Ba S S Ba Hf S S Ba S S Ba Hf S S Ba S S Ba Hf S S Ba S S Ba Hf S S Ba S S Ba Hf S S Ba S S Ba Hf S S Ba S S Ba Hf S S Ba S S Ba Hf S S Ba S S Ba Hf S S Ba S S Ba Hf S S Ba S S Ba Hf S S Ba S S Ba Hf S S Ba S S Ba Hf S S Ba S Sr S S Sr Sn S S S S Sn Sr S S Sr Sr S S Sr Sn S S S S Sn Sr S S Sr Sr S S Sr Sn S S S S Sn Sr S S Sr Sr S S Sr Sn S S S S Sn Sr S S Sr Sr S S Sr Sn S S S S Sn Sr S S Sr Sr S S Sr Sn S S S S Sn Sr S S Sr Sr S S Sr Sn S S S S Sn Sr S S Sr Sr S S Sr Sn S S S S Sn Sr S S Sr", "substrate_atoms": 126, "positions_from_the_learned_potential_A": [[4.92, 4.92, 7.29], [2.46, 2.46, 7.71], [4.92, 4.92, 9.81], [2.46, 4.92, 9.85], [4.93, 2.46, 9.85], [2.46, 2.46, 12.08], [4.92, 4.92, 12.4], [2.46, 2.46, 15.16], [4.92, 4.92, 15.47], [2.46, 2.46, 17.71], [4.92, 2.46, 17.71], [2.46, 4.92, 17.71], [0.0, 0.0, 19.95], [2.46, 2.46, 20.27], [4.92, 4.92, 23.02], [2.46, 2.46, 23.34], [0.02, 14.74, 25.6], [2.47, 0.0, 25.53], [9.84, 2.45, 25.65], [2.55, 2.5, 27.92], [0.13, 14.65, 28.18], [4.92, 9.84, 7.29], [2.46, 7.38, 7.71], [4.92, 9.84, 9.81], [2.46, 9.84, 9.85], [4.93, 7.38, 9.85], [2.46, 7.38, 12.08], [4.92, 9.84, 12.4], [2.46, 7.38, 15.16], [4.92, 9.84, 15.47], [2.46, 7.38, 17.71], [4.92, 7.38, 17.71], [2.46, 9.84, 17.71], [0.0, 4.92, 19.95], [2.46, 7.38, 20.27], [4.92, 9.84, 23.02], [2.46, 7.38, 23.34], [9.84, 4.92, 25.55], [2.45, 4.9, 25.62], [0.07, 7.39, 25.66], [2.64, 7.44, 27.77], [9.75, 4.91, 28.1], [4.92, 14.76, 7.29], [2.46, 12.3, 7.71], [4.92, 14.76, 9.81], [2.46, 14.76, 9.85], [4.93, 12.3, 9.85], [2.46, 12.31, 12.08], [4.92, 14.77, 12.4], [2.46, 12.31, 15.16], [4.92, 14.77, 15.47], [2.46, 12.31, 17.71], [4.92, 12.31, 17.71], [2.46, 14.77, 17.71], [0.0, 9.84, 19.95], [2.46, 12.31, 20.27], [4.92, 14.77, 23.02], [2.46, 12.31, 23.34], [9.82, 9.85, 25.68], [2.46, 9.85, 25.64], [9.84, 12.3, 25.55], [2.6, 12.23, 27.77], [9.68, 9.94, 28.18], [9.84, 4.92, 7.29], [7.39, 2.46, 7.71], [0.0, 4.92, 9.81], [7.38, 4.92, 9.85], [0.0, 2.46, 9.85], [7.38, 2.46, 12.08], [9.84, 4.92, 12.4], [7.38, 2.46, 15.16], [9.84, 4.92, 15.47], [7.38, 2.46, 17.71], [9.84, 2.46, 17.71], [7.38, 4.92, 17.71], [4.92, 0.0, 19.95], [7.38, 2.46, 20.27], [9.84, 4.92, 23.02], [7.38, 2.46, 23.34], [4.91, 0.02, 25.61], [7.4, 0.0, 25.62], [4.94, 2.46, 25.51], [7.3, 2.48, 27.67], [4.88, 0.08, 28.1], [9.84, 9.84, 7.29], [7.39, 7.38, 7.71], [0.0, 9.84, 9.81], [7.38, 9.84, 9.85], [0.0, 7.38, 9.85], [7.38, 7.38, 12.08], [9.84, 9.84, 12.4], [7.38, 7.38, 15.16], [9.84, 9.84, 15.47], [7.38, 7.38, 17.71], [9.84, 7.38, 17.71], [7.38, 9.84, 17.71], [4.92, 4.92, 19.95], [7.38, 7.38, 20.27], [9.84, 9.84, 23.02], [7.38, 7.38, 23.34], [4.91, 4.91, 25.6], [7.38, 4.94, 25.52], [4.89, 7.38, 25.54], [7.31, 7.36, 27.76], [4.96, 4.91, 28.08], [9.84, 14.76, 7.29], [7.39, 12.3, 7.71], [0.0, 14.76, 9.81], [7.38, 14.76, 9.85], [0.0, 12.3, 9.85], [7.38, 12.31, 12.08], [9.84, 14.77, 12.4], [7.38, 12.31, 15.16], [9.84, 14.77, 15.47], [7.38, 12.31, 17.71], [9.84, 12.31, 17.71], [7.38, 14.77, 17.71], [4.92, 9.84, 19.95], [7.38, 12.31, 20.27], [9.84, 14.77, 23.02], [7.38, 12.31, 23.34], [4.94, 9.84, 25.59], [7.38, 9.81, 25.5], [4.95, 12.31, 25.57], [7.25, 12.33, 27.78], [5.02, 9.8, 28.12], [4.98, 13.1, 50.31], [7.33, 11.44, 50.18], [2.28, 6.67, 50.24], [2.21, 9.22, 48.76], [7.31, 9.66, 48.61], [5.52, 8.01, 48.6], [9.24, 8.22, 48.54], [4.11, 11.48, 48.14], [0.4, 11.52, 47.83], [2.23, 5.59, 48.08], [7.81, 5.82, 47.65], [7.17, 10.64, 46.39], [2.35, 7.32, 46.39], [4.84, 9.07, 45.72], [9.7, 9.28, 45.66], [7.33, 7.38, 45.08], [2.4, 10.52, 44.99], [2.42, 5.75, 43.76], [7.33, 5.68, 43.4], [5.4, 11.63, 43.37], [9.27, 11.65, 43.37], [4.34, 7.96, 42.88], [0.48, 7.94, 42.89], [2.41, 9.37, 42.85], [7.35, 9.44, 42.49], [7.33, 6.83, 41.27], [2.41, 11.07, 41.17], [4.87, 12.82, 40.53], [9.79, 12.82, 40.54], [7.33, 11.07, 39.9], [2.4, 6.83, 39.81], [2.42, 9.44, 38.58], [7.33, 9.37, 38.22], [5.4, 7.94, 38.19], [9.27, 7.96, 38.19], [4.34, 11.65, 37.7], [0.48, 11.63, 37.71], [2.41, 5.68, 37.67], [7.35, 5.74, 37.31], [7.33, 10.52, 36.09], [2.41, 7.37, 35.99], [4.81, 9.27, 35.37], [9.75, 9.08, 35.3], [7.26, 7.36, 34.65], [2.28, 10.61, 34.63], [2.89, 5.86, 33.4], [7.14, 5.57, 33.03], [5.33, 11.48, 33.23], [9.06, 11.45, 32.91], [4.32, 8.22, 32.36], [0.62, 8.02, 32.38], [2.4, 9.67, 32.39], [7.15, 9.26, 32.14], [7.19, 6.64, 30.86], [2.44, 11.56, 30.91], [0.06, 13.25, 30.71], [4.98, 5.72, 50.31], [7.33, 4.06, 50.18], [2.28, 14.06, 50.24], [2.21, 1.84, 48.76], [7.31, 2.27, 48.61], [5.52, 0.63, 48.6], [9.24, 0.84, 48.54], [4.11, 4.09, 48.14], [0.4, 4.14, 47.83], [2.23, 12.98, 48.08], [7.81, 13.21, 47.65], [7.17, 3.26, 46.39], [2.35, 14.71, 46.39], [4.84, 1.68, 45.72], [9.7, 1.9, 45.66], [7.33, 14.76, 45.08], [2.4, 3.14, 44.99], [2.42, 13.13, 43.76], [7.33, 13.06, 43.4], [5.4, 4.25, 43.37], [9.27, 4.27, 43.37], [4.34, 0.57, 42.88], [0.48, 0.56, 42.89], [2.41, 1.98, 42.85], [7.35, 2.05, 42.49], [7.33, 14.22, 41.27], [2.41, 3.68, 41.17], [4.87, 5.44, 40.53], [9.79, 5.44, 40.54], [7.33, 3.69, 39.9], [2.4, 14.22, 39.81], [2.42, 2.05, 38.58], [7.33, 1.98, 38.22], [5.4, 0.56, 38.19], [9.27, 0.58, 38.19], [4.34, 4.26, 37.7], [0.48, 4.25, 37.71], [2.41, 13.06, 37.67], [7.35, 13.13, 37.31], [7.33, 3.14, 36.09], [2.41, 14.76, 35.99], [4.77, 1.9, 35.45], [9.78, 1.71, 35.4], [7.27, 14.66, 34.71], [2.26, 3.3, 34.7], [2.88, 13.2, 33.45], [7.18, 12.92, 33.02], [5.3, 4.13, 33.23], [9.01, 4.05, 33.02], [4.31, 0.82, 32.54], [0.56, 0.63, 32.61], [2.38, 2.22, 32.54], [7.13, 1.78, 32.43], [7.13, 14.02, 30.86], [2.43, 3.92, 30.88], [0.03, 5.59, 30.79]], "relaxed_positions_A": [[4.92, 4.92, 7.29], [2.46, 2.46, 7.71], [4.92, 4.92, 9.81], [2.46, 4.92, 9.85], [4.93, 2.46, 9.85], [2.46, 2.46, 12.08], [4.92, 4.92, 12.4], [2.46, 2.46, 15.16], [4.92, 4.92, 15.47], [2.46, 2.46, 17.71], [4.92, 2.46, 17.71], [2.46, 4.92, 17.71], [0.0, 0.0, 19.95], [2.46, 2.46, 20.27], [4.92, 4.92, 23.02], [2.46, 2.46, 23.34], [0.02, 14.75, 25.59], [2.46, 0.0, 25.57], [9.84, 2.46, 25.66], [2.54, 2.5, 27.92], [0.1, 14.68, 28.19], [4.92, 9.84, 7.29], [2.46, 7.38, 7.71], [4.92, 9.84, 9.81], [2.46, 9.84, 9.85], [4.93, 7.38, 9.85], [2.46, 7.38, 12.08], [4.92, 9.84, 12.4], [2.46, 7.38, 15.16], [4.92, 9.84, 15.47], [2.46, 7.38, 17.71], [4.92, 7.38, 17.71], [2.46, 9.84, 17.71], [0.0, 4.92, 19.95], [2.46, 7.38, 20.27], [4.92, 9.84, 23.02], [2.46, 7.38, 23.34], [9.85, 4.93, 25.54], [2.45, 4.92, 25.62], [0.05, 7.39, 25.66], [2.65, 7.43, 27.77], [9.76, 4.91, 28.11], [4.92, 14.76, 7.29], [2.46, 12.3, 7.71], [4.92, 14.76, 9.81], [2.46, 14.76, 9.85], [4.93, 12.3, 9.85], [2.46, 12.31, 12.08], [4.92, 14.77, 12.4], [2.46, 12.31, 15.16], [4.92, 14.77, 15.47], [2.46, 12.31, 17.71], [4.92, 12.31, 17.71], [2.46, 14.77, 17.71], [0.0, 9.84, 19.95], [2.46, 12.31, 20.27], [4.92, 14.77, 23.02], [2.46, 12.31, 23.34], [9.83, 9.86, 25.68], [2.46, 9.84, 25.64], [9.84, 12.31, 25.59], [2.61, 12.22, 27.8], [9.7, 9.95, 28.2], [9.84, 4.92, 7.29], [7.39, 2.46, 7.71], [0.0, 4.92, 9.81], [7.38, 4.92, 9.85], [0.0, 2.46, 9.85], [7.38, 2.46, 12.08], [9.84, 4.92, 12.4], [7.38, 2.46, 15.16], [9.84, 4.92, 15.47], [7.38, 2.46, 17.71], [9.84, 2.46, 17.71], [7.38, 4.92, 17.71], [4.92, 0.0, 19.95], [7.38, 2.46, 20.27], [9.84, 4.92, 23.02], [7.38, 2.46, 23.34], [4.91, 0.01, 25.61], [7.39, 0.0, 25.62], [4.93, 2.47, 25.52], [7.3, 2.48, 27.69], [4.88, 0.08, 28.1], [9.84, 9.84, 7.29], [7.39, 7.38, 7.71], [0.0, 9.84, 9.81], [7.38, 9.84, 9.85], [0.0, 7.38, 9.85], [7.38, 7.38, 12.08], [9.84, 9.84, 12.4], [7.38, 7.38, 15.16], [9.84, 9.84, 15.47], [7.38, 7.38, 17.71], [9.84, 7.38, 17.71], [7.38, 9.84, 17.71], [4.92, 4.92, 19.95], [7.38, 7.38, 20.27], [9.84, 9.84, 23.02], [7.38, 7.38, 23.34], [4.92, 4.91, 25.6], [7.39, 4.93, 25.54], [4.9, 7.38, 25.54], [7.3, 7.36, 27.78], [4.95, 4.91, 28.09], [9.84, 14.76, 7.29], [7.39, 12.3, 7.71], [0.0, 14.76, 9.81], [7.38, 14.76, 9.85], [0.0, 12.3, 9.85], [7.38, 12.31, 12.08], [9.84, 14.77, 12.4], [7.38, 12.31, 15.16], [9.84, 14.77, 15.47], [7.38, 12.31, 17.71], [9.84, 12.31, 17.71], [7.38, 14.77, 17.71], [4.92, 9.84, 19.95], [7.38, 12.31, 20.27], [9.84, 14.77, 23.02], [7.38, 12.31, 23.34], [4.94, 9.84, 25.59], [7.38, 9.83, 25.53], [4.94, 12.31, 25.57], [7.23, 12.34, 27.8], [5.0, 9.8, 28.13], [4.98, 13.11, 50.35], [7.33, 11.46, 50.21], [2.28, 6.69, 50.28], [2.21, 9.23, 48.79], [7.32, 9.67, 48.65], [5.52, 8.02, 48.64], [9.24, 8.24, 48.58], [4.12, 11.49, 48.18], [0.41, 11.53, 47.86], [2.23, 5.6, 48.12], [7.81, 5.83, 47.69], [7.18, 10.66, 46.43], [2.35, 7.34, 46.43], [4.84, 9.08, 45.76], [9.7, 9.3, 45.7], [7.33, 7.39, 45.12], [2.4, 10.54, 45.03], [2.42, 5.76, 43.79], [7.33, 5.69, 43.44], [5.4, 11.65, 43.4], [9.27, 11.66, 43.41], [4.34, 7.97, 42.92], [0.48, 7.96, 42.92], [2.41, 9.38, 42.89], [7.35, 9.45, 42.53], [7.33, 6.85, 41.3], [2.41, 11.08, 41.2], [4.87, 12.84, 40.57], [9.79, 12.84, 40.58], [7.33, 11.08, 39.94], [2.4, 6.85, 39.85], [2.42, 9.45, 38.61], [7.33, 9.38, 38.26], [5.4, 7.95, 38.22], [9.27, 7.97, 38.23], [4.34, 11.66, 37.74], [0.48, 11.65, 37.74], [2.41, 5.69, 37.71], [7.35, 5.76, 37.35], [7.33, 10.54, 36.12], [2.41, 7.39, 36.02], [4.81, 9.26, 35.39], [9.75, 9.08, 35.32], [7.26, 7.35, 34.67], [2.28, 10.61, 34.66], [2.88, 5.84, 33.4], [7.15, 5.56, 33.05], [5.33, 11.47, 33.27], [9.07, 11.43, 32.93], [4.32, 8.22, 32.4], [0.63, 8.02, 32.41], [2.41, 9.67, 32.42], [7.14, 9.27, 32.15], [7.19, 6.64, 30.88], [2.45, 11.56, 30.94], [0.06, 13.24, 30.7], [4.98, 5.73, 50.35], [7.33, 4.07, 50.21], [2.28, 14.07, 50.28], [2.21, 1.85, 48.79], [7.32, 2.29, 48.65], [5.52, 0.64, 48.64], [9.24, 0.85, 48.58], [4.12, 4.11, 48.18], [0.41, 4.15, 47.86], [2.23, 12.99, 48.12], [7.81, 13.22, 47.69], [7.18, 3.27, 46.43], [2.35, 14.72, 46.43], [4.84, 1.7, 45.76], [9.7, 1.91, 45.7], [7.33, 14.77, 45.12], [2.4, 3.15, 45.03], [2.42, 13.14, 43.79], [7.33, 13.07, 43.44], [5.4, 4.26, 43.4], [9.27, 4.28, 43.41], [4.34, 0.58, 42.92], [0.48, 0.57, 42.92], [2.41, 2.0, 42.89], [7.35, 2.07, 42.53], [7.33, 14.23, 41.3], [2.41, 3.7, 41.2], [4.87, 5.45, 40.57], [9.79, 5.45, 40.58], [7.33, 3.7, 39.94], [2.4, 14.23, 39.85], [2.42, 2.07, 38.61], [7.33, 2.0, 38.26], [5.4, 0.57, 38.22], [9.27, 0.59, 38.23], [4.34, 4.28, 37.74], [0.48, 4.26, 37.74], [2.41, 13.07, 37.71], [7.35, 13.14, 37.35], [7.33, 3.15, 36.12], [2.41, 14.77, 36.02], [4.78, 1.9, 35.46], [9.77, 1.71, 35.41], [7.28, 14.67, 34.73], [2.26, 3.3, 34.73], [2.86, 13.2, 33.47], [7.18, 12.91, 33.05], [5.31, 4.11, 33.24], [9.01, 4.03, 33.02], [4.32, 0.81, 32.59], [0.56, 0.62, 32.62], [2.39, 2.22, 32.57], [7.14, 1.77, 32.39], [7.12, 13.98, 30.88], [2.43, 3.91, 30.9], [0.04, 5.6, 30.79]], "largest_force_eV_per_A": 0.064}, "notes_on_the_results": {"warnings": ["Sr₂SnS₄'s bare levels, and so the dipole, are those of its partly filled plane, and may be far from a real surface's. So may the line-up, where the crystals hardly bond."]}, "run_times": ["structure search with the learned potential PET-MAD and D3 (238 atoms): 282 s on 16 vCPUs (AMD EPYC).", "r²SCAN+rVV10 potentials and edges of a bulk crystal in our DFT code, 2 runs (7 to 14 atoms): 10 s each on 16 vCPUs (AMD EPYC).", "HSE06 band edges of a bulk crystal in our DFT code, 2 runs (7 to 14 atoms): 9 to 14 s each on 16 vCPUs (AMD EPYC).", "r²SCAN+rVV10 relaxation of a slab in our DFT code, 3 runs (112 to 238 atoms): 230 to 1,125 s each on 16 vCPUs (Intel Xeon).", "r²SCAN+rVV10 single point of a slab in our DFT code, 3 runs (112 to 238 atoms): 65 to 357 s each on 16 vCPUs (Intel Xeon)."]}